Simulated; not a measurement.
{"material": "C2/m Nb₂Se(100) on F-43m CuI(110)", "family": "metals on semiconductors and insulators", "design": {"substrate": "CuI", "film": "Nb2Se", "fit": 1}, "method": "One abrupt interface between two stoichiometric slabs in vacuum, at 0 K, with the film strained to the substrate. Each crystal was relaxed beforehand in r²SCAN+rVV10 in VASP. The learned potential PET-MAD ranked its faces and endings, and with D3 chose the arrangement, and but for a ferromagnet set the film's thinning and inner displacements and each slab's far face, which DFT holds as they are. r²SCAN+rVV10 in our DFT code (PAW, 480 eV, dipole correction) relaxed up to 6 Å on each side of the interface, and the same atoms of each slab alone, for up to three pairs of endings. The values are those of the pair with the highest work of separation less what its two cuts cost in the potential. Band edges are those of the unstrained bulk crystals in HSE06, plus any spin–orbit shift from r²SCAN in VASP, lined up by the atoms' potentials in each slab's middle, and followed to the interface along any field there.", "check_against_measurements": {"summary": "The barriers were compared with published measurements on 249 pairs, whatever face was measured and with a pair's two barriers related by its measured gap, and were 0.45 eV off for electrons and 0.53 for holes (root mean square), with the largest misses on wide gaps. Their differences between two substrates under one metal beat predicting none, though for electrons only narrowly without the gaps of over 5 eV, but those between two metals on one substrate didn't: they were 0.44 eV off against 0.38, though 70% of those measured at 0.2 eV or more had the right sign. The works were compared with those of 62 pairs, mostly from liquid drops on ceramics or glass and then raised by 28% (the median by which the solid metals' calculated surface energies exceed their liquids' measured surface tensions), and were 0.76 J/m² too high on average, most of all on nitrides, SiC and diamond, and their differences were worse than predicting none (1.04 against 0.54 J/m²). The dipole is unchecked. Where two metals' barriers were calculated to differ by 0.65 eV or more, the measured difference was typically a third of that, so a ranking of metals is the calculation's, and may not hold in real contacts. The 25 electron barriers that were calculated at 0.6 eV or less, with 1.5 eV or more for holes, were 0.5 eV too low on average. About a fifth of the library was added after this comparison: most of its magnets, ordered alloys and semimetals, every crystal of over 24 atoms, and those with Pr, Nd or a noble gas. Eleven electron barriers with those metals, seven of them Cr's, were then 0.77 eV off, or 0.43 without Cr on BN, which was 2.2 eV too low. Three more were stopped unfinished.", "properties": {"electron barrier": {"bar": "missed, with an error in a change of substrate of 0.63 eV, against a bar of 0.40 and 1.31 for predicting no change", "least_change_taken_as_resolved": "0.65 eV"}, "hole barrier": {"bar": "missed, with an error in a change of substrate of 0.80 eV, against a bar of 0.40 and 1.71 for predicting no change", "least_change_taken_as_resolved": "0.8 eV"}}, "failed": {"a barrier's change between two metals on one substrate": "an error of 0.44 eV, against a bar of 0.40 and 0.38 for predicting no change", "work of separation": "an error in a change of 1.04 J/m², against a bar of 0.45 and 0.54 for predicting no change"}}, "known_limit": "Against measurements of liquid metals on crystals with a gap, this method's works of separation did worse than predicting no change. They are those of ideal, clean faces, and can be many times the measured ones, above all on diamond, SiC and nitrides. Our DFT code often warns that a k-mesh, which is shifted off Γ, lacks the crystal's symmetry. For 107 bulk crystals with that warning, the HSE06 gaps were within 0.1 eV of VASP's. Its effect on the slabs is untested.", "warnings": ["Nothing tests whether the two crystals would react, or whether this interface could be grown. Other faces, endings or oxygen contents can give very different values."], "caution": "Some of these results are doubtful; see the notes after them.", "substrate": {"formula": "CuI", "space_group": "F-43m", "lattice_lengths_A": [5.985, 5.985, 5.985], "face": "(110)", "cells_in_the_ending": 1, "outer_planes_before_relaxing": "CuI, CuI at 2.1 Å", "hse06_gap_eV": 2.56, "spin_orbit_coupling_included": true, "bare_ionisation_energy_eV": 5.43, "bare_electron_affinity_eV": 2.88}, "film": {"formula": "Nb2Se", "space_group": "C2/m", "lattice_lengths_A": [13.995, 3.426, 9.312], "face": "(100)", "cells_in_the_ending": 1, "outer_planes_before_relaxing": "Nb₂Se, Se at 0.9 Å, Nb at 2.0 Å, Nb₂ at 2.4 Å", "bare_work_function_eV": 4.01}, "fit": "3 cells of Nb₂Se(100) on 4 of CuI(110), with [010] along [1-1-1], in 101.3 Å² and 144 atoms; the film is strained by +5.0% and +0.9% in the plane and −2.6% along its normal", "values": {"electron_barrier_eV": 1.78, "hole_barrier_eV": 0.78, "work_of_separation_J_per_m2": 0.84, "shortest_distance_across_A": 2.6, "interface_dipole_eV": -0.65}, "standard_errors": {}, "definitions": {"electron_barrier_eV": "The substrate's conduction edge less the Fermi level.", "hole_barrier_eV": "The Fermi level less the substrate's valence edge.", "work_of_separation_J_per_m2": "The energy to part the interface into two relaxed slabs, with the film still strained.", "shortest_distance_across_A": "The shortest distance between an atom of the substrate and one of the film.", "interface_dipole_eV": "How far joining raises the film's levels against the substrate's, from where a common vacuum level puts them."}, "search": ["the learned potential PET-MAD, with D3's dispersion, relaxed 32 placings, and has a work of separation of 0.84 J/m² for this one", "CuI ends, before relaxing and in one cell of its face, in CuI, CuI at 2.1 Å", "Nb₂Se ends, before relaxing and in one cell of its face, in Nb₂Se, Se at 0.9 Å, Nb at 2.0 Å, Nb₂ at 2.4 Å"], "other_endings": [], "bonding": "shortest distance across 2.60 Å (Nb–Cu, the film's atom first); contacts within 1.17 times their covalent radii and 0.7 Å of both atoms' shortest: Nb–Cu 8.9 per nm² at 2.60–3.32 Å, Nb–I 3.0 per nm² at 3.06–3.16 Å", "structure": {"cell_A": [[8.464, 5.985, 0.0], [-8.464, 5.985, 0.0], [0.0, 0.0, 44.8]], "symbols": "Cu I Cu I Cu I Cu I Cu I Cu I Cu I Cu I Cu I Cu I Cu I Cu I Cu I Cu I Cu I Cu I Cu I Cu I Cu I Cu I Cu I Cu I Cu I Cu I Cu I Cu I Cu I Cu I Cu I Cu I Cu I Cu I Cu I Cu I Cu I Cu I Se Nb Nb Se Nb Nb Nb Nb Se Nb Nb Se Se Nb Nb Se Nb Nb Nb Nb Se Nb Nb Se Se Nb Nb Se Nb Nb Nb Nb Se Nb Nb Se Se Nb Nb Se Nb Nb Nb Nb Se Nb Nb Se Se Nb Nb Se Nb Nb Nb Nb Se Nb Nb Se Se Nb Nb Se Nb Nb Nb Nb Se Nb Nb Se", "substrate_atoms": 72, "positions_from_the_learned_potential_A": [[-4.25, 6.65, 8.09], [-2.13, 7.42, 6.89], [-2.09, 8.7, 9.08], [4.25, 4.35, 9.21], [-4.23, 5.94, 11.21], [-2.11, 7.43, 11.33], [-2.12, 8.98, 13.41], [4.23, 4.49, 13.41], [-4.23, 5.99, 15.52], [-2.12, 7.48, 15.52], [-2.12, 8.98, 17.64], [4.23, 4.49, 17.64], [-4.27, 5.93, 19.79], [-2.09, 7.37, 19.7], [-2.0, 9.01, 21.63], [4.24, 4.27, 21.81], [-5.29, 5.19, 24.52], [-2.22, 7.54, 24.12], [-0.02, 0.67, 8.09], [-6.36, 7.42, 6.89], [2.14, 2.72, 9.08], [0.01, 4.35, 9.21], [0.01, 11.93, 11.21], [-6.34, 7.43, 11.33], [2.12, 2.99, 13.41], [0.0, 4.49, 13.41], [0.0, 0.0, 15.52], [2.12, 1.5, 15.52], [2.12, 2.99, 17.64], [0.0, 4.49, 17.64], [-0.0, 11.92, 19.79], [-6.37, 7.45, 19.71], [1.97, 2.99, 21.77], [-0.06, 4.53, 22.06], [0.95, 9.72, 24.48], [2.21, 1.57, 23.88], [-0.02, 6.65, 8.09], [2.1, 7.42, 6.89], [2.14, 8.7, 9.08], [0.01, 10.33, 9.21], [0.01, 5.94, 11.21], [2.12, 7.43, 11.33], [2.12, 8.98, 13.41], [-0.0, 10.47, 13.41], [0.0, 5.99, 15.52], [2.12, 7.48, 15.52], [2.12, 8.98, 17.64], [-0.0, 10.47, 17.64], [0.01, 5.86, 19.85], [2.13, 7.37, 19.61], [2.3, 9.17, 21.42], [0.1, 10.39, 21.93], [0.23, 6.26, 24.19], [2.4, 7.4, 23.42], [4.21, 6.65, 8.09], [6.33, 7.42, 6.89], [-2.09, 2.72, 9.08], [-4.22, 4.35, 9.21], [4.24, 5.94, 11.21], [6.35, 7.43, 11.33], [-2.12, 2.99, 13.41], [-4.23, 4.49, 13.41], [4.23, 5.99, 15.52], [6.35, 7.48, 15.52], [-2.12, 2.99, 17.64], [-4.23, 4.49, 17.64], [4.32, 5.96, 19.85], [-2.08, 1.52, 19.73], [-2.24, 2.9, 22.02], [-4.15, 4.62, 22.04], [4.72, 6.77, 22.26], [6.73, 7.08, 23.72], [-1.64, 9.63, 37.91], [0.96, 8.95, 37.71], [0.84, 6.1, 37.42], [3.47, 5.37, 37.08], [-0.75, 11.36, 36.01], [-0.69, 8.31, 35.58], [-0.72, 5.31, 35.34], [2.14, 4.26, 35.05], [-2.07, 10.23, 34.05], [0.56, 9.56, 33.26], [0.51, 6.54, 33.23], [0.28, 3.88, 33.1], [-3.29, 9.0, 31.04], [-0.7, 8.34, 30.92], [-0.76, 5.32, 30.89], [1.88, 4.66, 30.11], [6.15, 4.6, 29.08], [0.51, 9.58, 28.78], [0.5, 6.59, 28.52], [0.51, 3.59, 28.16], [4.8, 3.53, 27.06], [-1.01, 8.81, 26.56], [-1.18, 5.91, 26.43], [1.45, 5.2, 26.26], [-4.47, 7.63, 37.91], [-1.86, 6.95, 37.71], [-1.98, 4.11, 37.42], [0.65, 3.38, 37.08], [-3.57, 9.36, 36.01], [-3.51, 6.31, 35.58], [-3.54, 3.32, 35.34], [-0.68, 2.26, 35.05], [-4.89, 8.24, 34.05], [-2.26, 7.56, 33.26], [-2.31, 4.54, 33.23], [-2.54, 1.89, 33.1], [-6.11, 7.01, 31.04], [-3.52, 6.35, 30.92], [-3.58, 3.33, 30.89], [-0.96, 2.67, 30.14], [3.38, 2.66, 29.11], [-2.31, 7.61, 28.75], [-2.33, 4.61, 28.59], [6.21, 7.54, 28.19], [1.94, 1.54, 27.24], [-3.94, 6.8, 26.51], [-3.95, 3.95, 26.46], [-1.38, 3.27, 26.32], [-7.29, 5.64, 37.91], [-4.68, 4.96, 37.71], [3.66, 8.1, 37.42], [6.29, 7.37, 37.08], [-6.39, 7.37, 36.01], [2.13, 10.3, 35.58], [2.1, 7.31, 35.34], [4.96, 6.25, 35.05], [-7.71, 6.24, 34.05], [-5.08, 5.57, 33.26], [3.33, 8.53, 33.23], [3.1, 5.88, 33.1], [-0.47, 11.0, 31.04], [2.12, 10.34, 30.92], [2.06, 7.32, 30.89], [4.68, 6.64, 30.1], [0.44, 0.62, 29.15], [-5.11, 5.61, 28.8], [3.3, 8.59, 28.56], [3.37, 5.52, 28.15], [7.61, 5.53, 27.07], [-6.71, 4.86, 26.7], [1.69, 7.92, 26.3], [4.31, 7.25, 26.36]], "relaxed_positions_A": [[-4.25, 6.65, 8.09], [-2.13, 7.42, 6.89], [-2.09, 8.7, 9.08], [4.25, 4.35, 9.21], [-4.23, 5.94, 11.21], [-2.11, 7.43, 11.33], [-2.12, 8.98, 13.41], [4.23, 4.49, 13.41], [-4.23, 5.99, 15.52], [-2.12, 7.48, 15.52], [-2.12, 8.98, 17.64], [4.23, 4.49, 17.64], [-4.23, 5.92, 19.83], [-2.1, 7.39, 19.71], [-2.05, 8.93, 21.76], [4.19, 4.23, 21.77], [-5.16, 5.3, 24.58], [-2.49, 7.3, 23.93], [-0.02, 0.67, 8.09], [-6.36, 7.42, 6.89], [2.14, 2.72, 9.08], [0.01, 4.35, 9.21], [0.01, 11.93, 11.21], [-6.34, 7.43, 11.33], [2.12, 2.99, 13.41], [0.0, 4.49, 13.41], [0.0, 0.0, 15.52], [2.12, 1.5, 15.52], [2.12, 2.99, 17.64], [0.0, 4.49, 17.64], [0.01, 11.86, 19.84], [-6.36, 7.38, 19.67], [1.92, 2.91, 21.74], [-0.14, 4.4, 21.94], [1.29, 9.74, 24.46], [1.98, 1.43, 23.83], [-0.02, 6.65, 8.09], [2.1, 7.42, 6.89], [2.14, 8.7, 9.08], [0.01, 10.33, 9.21], [0.01, 5.94, 11.21], [2.12, 7.43, 11.33], [2.12, 8.98, 13.41], [0.0, 10.47, 13.41], [0.0, 5.99, 15.52], [2.12, 7.48, 15.52], [2.12, 8.98, 17.64], [0.0, 10.47, 17.64], [0.01, 5.85, 19.86], [2.1, 7.41, 19.65], [2.21, 8.94, 21.77], [0.06, 10.34, 21.98], [-0.11, 7.7, 24.63], [2.2, 7.05, 23.5], [4.21, 6.65, 8.09], [6.33, 7.42, 6.89], [-2.09, 2.72, 9.08], [-4.22, 4.35, 9.21], [4.24, 5.94, 11.21], [6.35, 7.43, 11.33], [-2.12, 2.99, 13.41], [-4.23, 4.49, 13.41], [4.23, 5.99, 15.52], [6.35, 7.48, 15.52], [-2.12, 2.99, 17.64], [-4.23, 4.49, 17.64], [4.24, 5.96, 19.84], [-2.09, 1.43, 19.67], [-2.24, 2.81, 21.89], [-4.23, 4.48, 22.0], [4.57, 6.79, 22.24], [6.55, 7.07, 23.73], [-1.62, 9.75, 37.97], [0.98, 9.07, 37.77], [0.86, 6.22, 37.48], [3.49, 5.49, 37.14], [-0.72, 11.48, 36.07], [-0.67, 8.43, 35.64], [-0.7, 5.43, 35.4], [2.16, 4.38, 35.11], [-2.04, 10.35, 34.11], [0.59, 9.68, 33.32], [0.53, 6.66, 33.29], [0.3, 4.0, 33.16], [-3.27, 9.12, 31.1], [-0.68, 8.46, 30.98], [-0.73, 5.44, 30.95], [1.88, 4.78, 30.18], [6.16, 4.74, 29.16], [0.56, 9.68, 28.83], [0.51, 6.7, 28.61], [0.55, 3.63, 28.27], [4.87, 3.6, 27.13], [-0.96, 8.96, 26.77], [-1.13, 5.95, 26.44], [1.49, 5.27, 26.39], [-4.44, 7.75, 37.97], [-1.84, 7.07, 37.77], [-1.96, 4.23, 37.48], [0.67, 3.5, 37.14], [-3.54, 9.48, 36.07], [-3.49, 6.43, 35.64], [-3.52, 3.44, 35.4], [-0.66, 2.38, 35.11], [-4.87, 8.36, 34.11], [-2.23, 7.68, 33.32], [-2.29, 4.66, 33.29], [-2.52, 2.01, 33.16], [-6.09, 7.13, 31.1], [-3.5, 6.47, 30.98], [-3.56, 3.45, 30.95], [-0.95, 2.78, 30.22], [3.38, 2.77, 29.17], [-2.26, 7.69, 28.82], [-2.29, 4.71, 28.63], [6.24, 7.63, 28.26], [2.03, 1.63, 27.26], [-3.81, 6.83, 26.65], [-3.86, 3.98, 26.47], [-1.31, 3.32, 26.35], [-7.26, 5.76, 37.97], [-4.66, 5.08, 37.77], [3.68, 8.22, 37.48], [6.31, 7.49, 37.14], [-6.37, 7.49, 36.07], [2.15, 10.42, 35.64], [2.12, 7.43, 35.4], [4.98, 6.37, 35.11], [-7.69, 6.36, 34.11], [-5.05, 5.69, 33.32], [3.35, 8.65, 33.29], [3.12, 6.0, 33.16], [-0.45, 11.12, 31.1], [2.15, 10.46, 30.98], [2.09, 7.44, 30.95], [4.69, 6.76, 30.18], [0.5, 0.78, 29.2], [-5.07, 5.68, 28.85], [3.35, 8.71, 28.62], [3.4, 5.61, 28.22], [7.68, 5.64, 27.17], [-6.64, 4.95, 26.73], [1.78, 7.95, 26.39], [4.35, 7.32, 26.41]], "largest_force_eV_per_A": 0.054}, "notes_on_the_results": {"warnings": ["The interface has rearranged, moving an atom of Cu in CuI by 2.6 Å. The work includes that, and another search could end elsewhere."]}, "run_times": ["structure search with the learned potential PET-MAD and D3 (144 atoms): 229 s on 16 vCPUs (AMD EPYC).", "r²SCAN+rVV10 potentials and edges of a bulk crystal in our DFT code (2 atoms): 13 s on 16 vCPUs (Intel Xeon).", "HSE06 band edges of a bulk crystal in our DFT code (2 atoms): 7 s on 16 vCPUs (AMD EPYC).", "r²SCAN+rVV10 relaxation of a slab in our DFT code, 3 runs (72 to 144 atoms): 49 to 760 s each on 16 vCPUs (AMD EPYC).", "r²SCAN+rVV10 single point of a slab in our DFT code (144 atoms): 455 s on 60 vCPUs (AMD EPYC).", "r²SCAN+rVV10 single point of a slab in our DFT code, 2 runs (72 atoms): 94 to 182 s each on 16 vCPUs (AMD EPYC)."]}